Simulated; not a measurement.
{"formula": "Ba2PoO", "space_group": "P4/nmm", "property": "band gap", "method": {"name": "HSE06, without phonons or spin–orbit coupling, but for the values that name the coupling", "program": "dft", "known_error": "We have no test against measurement on compounds of Po or At, and in our tests on 56 of Tl, Pb or Bi, HSE06 without spin–orbit coupling missed the measured gap by 0.5 eV on average, and was usually too wide."}, "notes": ["The change that spin–orbit coupling makes to the gap is from HSE06 made self-consistent with it.", "In our tests on 16 gaps under 4 eV, HSE06 with the coupling was 0.2 eV narrower than measured on average, and it can be 1 eV narrower in an ionic crystal.", "The remaining notes are on the crystal's structure and ground state.", "Nearly all the compounds of Po from which the hull is built are copies of like elements' compounds, so a missing competing phase is likelier than usual."], "values": {"band_gap_eV": 2.4, "gap_type": "direct", "valence_top_at": "Γ", "conduction_bottom_at": "Γ", "least_direct_gap_eV": 2.4, "band_gap_with_spin_orbit_eV": 1.7, "least_direct_gap_with_spin_orbit_eV": 1.7}, "structure": {"origin_choice": 2, "cell": {"a": 5.092, "c": 10.093}, "sites": [["Ba", "2a", 0.75, 0.25, 0], ["Ba", "2c", 0.25, 0.25, 0.3296], ["Po", "2c", 0.25, 0.25, 0.7015], ["O", "2c", 0.25, 0.25, 0.0875]], "relaxed_in": "r²SCAN+rVV10", "starting_structure": "a guess, made by putting other elements into another crystal's structure, with its cell estimated from like compounds, by learned potentials and a fit to DFT's volumes"}, "ground_state": {"method": "r²SCAN+rVV10", "program": "dft", "energy_above_hull_meV_per_atom": 0, "band_gap_eV": 1.97, "band_gap_with_spin_orbit_eV": 1.4, "magnetic_order": "none"}, "run_times": {"this_property": ["HSE06 single point with band energies (8 atoms, 75 k-points, bands at 3 k-points): 40 s on 16 vCPUs (Intel Xeon).", "HSE06 single point (8 atoms, 18 k-points): 8 s on 16 vCPUs (Intel Xeon).", "HSE06+SOC single point (8 atoms, 18 k-points): 81 s on 16 vCPUs (Intel Xeon).", "Together these used 34 vCPU-minutes."]}}